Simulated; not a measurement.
{"property": "nucleation of a metal on a surface: a small cluster, flat against heaped", "metal": "In", "atoms": 3, "substrate": "hydroxylated α-Al₂O₃(0001), with 15.3 bridging OH per nm²", "series": ["In clusters on hydroxylated α-Al₂O₃(0001), with 15.3 bridging OH per nm², by the number of atoms", "Clusters of 3 atoms on hydroxylated α-Al₂O₃(0001), with 15.3 bridging OH per nm², by the metal", "Clusters of 3 In atoms, by the substrate"], "slab": "The slab was cut from the bulk crystal, with 4 Al–O₃–Al layers, of which the lowest is held. Each outer Al was replaced by three H. Its back is bare and relaxed. Its cell has 154 atoms.", "method": "Plane-wave PAW DFT, with a dipole correction, a 2×2 k-mesh and 0.03 eV of Gaussian smearing, from which the energies are extrapolated to none. r²SCAN+rVV10 (cutoff 570 eV) chose the structures. PBEsol (510 eV) and rev-vdW-DF2 (510 eV) relaxed those again wherever they give a value, with no wider search. All are on r²SCAN+rVV10's lattice. In the DFT code each final energy had a search for lower electronic states with collinear spins, which doesn't try every magnetic order. There is no spin–orbit, zero-point or thermal term, and no vibrations were calculated. The free atom is in each method's lowest state, which needn't be the real atom's.", "search": "The learned potentials PET-MAD-S v1.6.0 and PET-OMat-S v1.0.0 (with D3) and a third one relaxed 390 random, grown and altered starts, and any that split or came within 4.3 Å of its periodic image was dropped. r²SCAN+rVV10 at 450 eV on a 1×1 k-mesh shifted off Γ began to relax 16 of their low structures, and went on with 7, of which 3 had the full settings. A potential also chose some of the relaxations' steps, but every structure here ends on DFT's own forces (at most 0.06 eV/Å, or 0.08 in the other relaxed methods).", "definitions": "A cluster is heaped if an atom sits on top of others, or stands over 1.2 Å above one and clearly further from the slab, so an upright one counts. Any other is called flat, and can be tilted, puckered or even three-dimensional. Either may be a saddle. One under which a bond of the slab has parted counts apart, as reacted. Reactions, alloying and defects weren't searched for. But for their difference, the energies are of the lower of flat and heaped, and a positive binding is a gain.", "known_errors": "This method missed our own marks against measurements. In r²SCAN+rVV10, dimers' binding on metals had a median error of 47% (0.09 eV; always guessing the measured median gives 34%), too strong in 6 of 14, with the right sign in 10 of 11 changes over 0.1 eV. Lone atoms' binding, nearly all on metals, had a median error of 26% (0.53 eV; always guessing the measured median gives 15%), too strong in 21 of 26, with the right sign in 48 of 62 changes over 0.1 eV. Whether the flat cluster of six is the lower gave the observed wetting in 50 of 59 pairs, and wrongly said 'wets' in 9 and 'does not wet' in 0, while guessing that metals alone are wetted gets 50. No nitride, silica or passivated face was among these. A search of twice the effort from another seed, on 25 random pairs of this sort, ended over 0.1 eV lower for 8 of 129 structures and as much higher for 1 (by at most 1.2 eV, or 11% of that one's binding against free atoms). It found 6 forms that the first hadn't, and missed 3. With a denser mesh (and a metal one layer thicker) or a wider sheet, the binding per atom of 12 clusters of four against free atoms moved by at most 0.09 eV (2%). Heaped less flat moved by at most 0.11 eV (10% of its mean size), but for one case whose new search missed the lowest heap, by 2.0 eV.", "energies_eV": {"heaped less flat, for the whole cluster (positive if flat is lower)": {"r²SCAN+rVV10": 0.07, "PBEsol": -0.02, "rev-vdW-DF2": 0.09}, "binding per atom, against lone adatoms": {"r²SCAN+rVV10": 0.5, "PBEsol": 0.59, "rev-vdW-DF2": 0.49}, "binding of the last atom, against a lone adatom": {"r²SCAN+rVV10": 0.86, "PBEsol": 1.07, "rev-vdW-DF2": 0.87}, "binding per atom, against free atoms": {"r²SCAN+rVV10": 1.49, "PBEsol": 1.46, "rev-vdW-DF2": 1.37}}, "agreement_on_the_sign": {"heaped less flat, for the whole cluster (positive if flat is lower)": "too close to tell, as a value is within 0.05 eV of zero", "binding per atom, against lone adatoms": "all 3 methods agree"}, "structures_in_r²SCAN+rVV10": {"surface_cell_ang": [[12.58, 0.0], [-6.29, 10.89]], "flat": {"shape": "planar", "raised_atoms": 0, "distances_between_neighbours_ang": [2.88, 2.89], "each_atom's_nearest_in_the_slab_ang": ["O 2.50, H 2.76", "O 2.52, H 2.81, H 2.83", "O 2.57, H 2.76, H 2.77"], "heights_over_the_clean_slab's_highest_atom_but_H_ang": [2.46, 2.51, 2.53], "largest_move_of_a_slab_atom_but_H_ang": 0.15, "bader_charge_e": 0.18, "atoms'_Hirshfeld_moments_muB": [0.5, 0.3, 0.1], "moment_of_the_cell_muB": 1.0, "highest_filled_and_lowest_empty_level_on_the_mesh_from_the_vacuum_eV": [-3.58, -3.01], "binding_within_the_cluster_lifted_off_and_frozen_eV": 2.95, "binding_of_that_frozen_cluster_to_the_slab_eV": 1.52, "distance_to_its_periodic_image_ang": 7.8, "atoms_from_its_middle_ang": ["In 0.92 -2.48 -0.04", "In -0.80 -0.16 0.01", "In -0.12 2.64 0.03"], "nearest_slab_atoms_ang": ["O 0.74 -2.15 -2.52", "O -0.89 -0.10 -2.51", "O -0.16 2.52 -2.53", "H 0.58 3.16 -2.58", "H 1.51 -1.54 -2.57", "H -1.56 4.31 -1.63", "H -1.70 0.41 -2.60", "H -1.72 -2.29 -1.62", "H -2.61 2.29 -1.63", "H 0.36 -5.08 -1.64", "H 1.87 0.60 -1.63", "H -3.29 0.01 -2.18", "H 3.77 -2.01 -1.68", "H 0.99 5.30 -1.64"]}, "heaped": {"shape": "planar", "raised_atoms": 1, "distances_between_neighbours_ang": [2.83, 2.88, 3.0], "each_atom's_nearest_in_the_slab_ang": ["O 2.47, H 2.77, H 2.78, H 2.83", "H 4.57", "O 2.43, H 2.69, H 2.75"], "heights_over_the_clean_slab's_highest_atom_but_H_ang": [2.46, 4.86, 2.4], "largest_move_of_a_slab_atom_but_H_ang": 0.12, "bader_charge_e": 0.08, "atoms'_Hirshfeld_moments_muB": [0.4, 0.1, 0.3], "moment_of_the_cell_muB": 1.0, "highest_filled_and_lowest_empty_level_on_the_mesh_from_the_vacuum_eV": [-3.76, -3.03], "binding_within_the_cluster_lifted_off_and_frozen_eV": 3.05, "binding_of_that_frozen_cluster_to_the_slab_eV": 1.36, "distance_to_its_periodic_image_ang": 9.9, "atoms_from_its_middle_ang": ["In -1.23 0.91 -0.78", "In 0.07 -0.01 1.62", "In 1.16 -0.90 -0.84"], "nearest_slab_atoms_ang": ["O 0.83 -0.99 -3.25", "O -1.08 0.96 -3.24", "H 1.23 -1.87 -3.35", "H 1.87 1.26 -2.40", "H -0.33 1.59 -3.31", "H -2.54 2.78 -2.37", "H -3.57 0.78 -2.38", "H -1.58 -1.88 -2.36", "O 3.35 -0.57 -3.27", "H 0.49 -3.33 -2.97"]}}, "lone_adatom": {"binding_against_the_free_atom_eV": {"r²SCAN+rVV10": 0.99, "PBEsol": 0.87, "rev-vdW-DF2": 0.88}, "in_r²SCAN+rVV10": {"each_atom's_nearest_in_the_slab_ang": ["O 2.40, H 2.68"], "heights_over_the_clean_slab's_highest_atom_but_H_ang": [2.33], "largest_move_of_a_slab_atom_but_H_ang": 0.06, "bader_charge_e": 0.11, "atoms'_Hirshfeld_moments_muB": [0.6], "moment_of_the_cell_muB": 1.0, "highest_filled_and_lowest_empty_level_on_the_mesh_from_the_vacuum_eV": [-3.01, -2.09]}}, "free_atom's_unpaired_electrons": {"r²SCAN+rVV10": 1.0, "PBEsol": 1.0, "rev-vdW-DF2": 1.0, "HSE06+D3(BJ)": 1.0}, "clean_slab_in_r²SCAN+rVV10": {"band_edges_from_the_vacuum_on_a_3x3_mesh_through_Gamma_eV": [-5.57, -0.57]}, "other_runs": "Those of the lone adatom, the clean slab and the other references are in this pair's record of two atoms, and each smaller cluster's in its own.", "run_times": ["relaxations with a learned potential, and not DFT, 4 runs (157 atoms): 1 to 14 s each on one shared H100.", "search for a cluster's structures on the learned potential PET-MAD-S v1.6.0 (157 atoms): 692 s on 8 vCPUs (Intel Xeon).", "search for a cluster's structures on the learned potential PET-OMat-S v1.0.0 (157 atoms): 1,643 s on 8 vCPUs (Intel Xeon).", "r²SCAN+rVV10 points of a first look at a cluster, in the DFT code, 8 runs (157 atoms): 104 to 285 s each on 8 vCPUs (AMD EPYC, AMD EPYC 9755, Intel Xeon).", "r²SCAN+rVV10 points of a first look at a cluster (first steps chosen on PET-OMat-S v1.0.0, corrected to them), in the DFT code, 6 runs (157 atoms): 135 to 437 s each on 8 vCPUs (AMD EPYC, Intel Xeon).", "r²SCAN+rVV10 points of a first look at a cluster (first steps chosen on PET-MAD-S v1.6.0, corrected to them), in the DFT code, 2 runs (157 atoms): 194 to 459 s each on 8 vCPUs (AMD EPYC 9755, Intel Xeon).", "r²SCAN+rVV10 points that relax a cluster (first steps chosen on PET-MAD-S v1.6.0, corrected to them), in the DFT code (157 atoms): 391 s on 8 vCPUs (Intel Xeon).", "r²SCAN+rVV10 points that relax a cluster, in the DFT code, 5 runs (157 atoms): 77 to 185 s each on 8 vCPUs (AMD EPYC, Intel Xeon).", "r²SCAN+rVV10 points that relax a cluster (first steps chosen on PET-OMat-S v1.0.0, corrected to them), in the DFT code (157 atoms): 1,470 s on 8 vCPUs (Intel Xeon).", "r²SCAN+rVV10 points that relax a cluster, with the search for lower states (first steps chosen on PET-MAD-S v1.6.0, corrected to them), in the DFT code (157 atoms): 1,641 s on 16 vCPUs (Intel Xeon).", "r²SCAN+rVV10 points that relax a cluster, with the search for lower states, in the DFT code, 2 runs (157 atoms): 456 to 1,516 s each on 16 vCPUs (AMD EPYC, Intel Xeon).", "PBEsol points that relax a cluster, with the search for lower states (first steps chosen on PET-MAD-S v1.6.0, corrected to them), in the DFT code (157 atoms): 529 s on 16 vCPUs (Intel Xeon).", "rev-vdW-DF2 points that relax a cluster, with the search for lower states (first steps chosen on PET-MAD-S v1.6.0, corrected to them), in the DFT code (157 atoms): 427 s on 16 vCPUs (Intel Xeon).", "r²SCAN+rVV10 single points of a cluster lifted off its slab, with the search for lower states, in the DFT code, 2 runs (3 atoms): 155 to 208 s each on 8 vCPUs (Intel Xeon).", "PBEsol points that relax a cluster, with the search for lower states, in the DFT code (157 atoms): 425 s on 16 vCPUs (Intel Xeon).", "rev-vdW-DF2 points that relax a cluster, with the search for lower states, in the DFT code (157 atoms): 950 s on 16 vCPUs (Intel Xeon)."]}